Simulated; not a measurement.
{"material": "I4/mmm WSi₂(110) on I4/mmm K₂HgO₂(001)", "family": "metals on semiconductors and insulators", "design": {"substrate": "K2HgO2", "film": "WSi2", "fit": 1}, "method": "One abrupt interface between two stoichiometric slabs in vacuum, at 0 K, with the film strained to the substrate. Indices are on the axes of each space group's standard setting. Each crystal was relaxed beforehand in r²SCAN+rVV10 in VASP. The learned potential PET-MAD ranked its faces and endings, and with D3 chose the arrangement, and but for magnetic metals and some other magnets set the film's thinning and inner displacements and each slab's far face, which DFT holds as they are. r²SCAN+rVV10 in our DFT code (PAW, 480 eV, dipole correction) relaxed up to 6 Å on each side of the interface, and the same atoms of each slab alone, for up to three pairs of endings. The values are those of the pair with the highest work of separation less the cost of its two cuts, which is the potential's less what the bare slabs gain in DFT. Band edges are those of the unstrained bulk crystals in HSE06, plus any spin–orbit shift from r²SCAN in VASP, lined up by the atoms' potentials in each slab's middle, and followed to the interface along any field there.", "check_against_measurements": {"summary": "The barriers were compared with published measurements on 249 pairs, whatever face was measured and with a pair's two barriers related by its measured gap, and were 0.45 eV off for electrons and 0.53 for holes (root mean square), with the largest misses on wide gaps. Their differences between two substrates under one metal beat predicting none, though for electrons only narrowly without the gaps of over 5 eV, but those between two metals on one substrate didn't: they were 0.44 eV off against 0.38, though 70% of those measured at 0.2 eV or more had the right sign. The works were compared with those of 62 pairs, mostly from liquid drops on ceramics or glass and then raised by 28% (the median by which the solid metals' calculated surface energies exceed their liquids' measured surface tensions), and were 0.76 J/m² too high on average, most of all on nitrides, SiC and diamond, and their differences were worse than predicting none (1.04 against 0.54 J/m²). The dipole is unchecked. Where two metals' barriers were calculated to differ by 0.65 eV or more, the measured difference was typically a third of that, so a ranking of metals is the calculation's, and may not hold in real contacts. The 25 electron barriers that were calculated at 0.6 eV or less, with 1.5 eV or more for holes, were 0.5 eV too low on average. About a fifth of the library was added after this comparison: most of its magnets, ordered alloys and semimetals, every crystal of over 24 atoms, and those with Pr, Nd or a noble gas. Eleven electron barriers with those metals, seven of them Cr's, were then 0.77 eV off, or 0.43 without Cr on BN, which was 2.2 eV too low. Three more were stopped unfinished.", "properties": {"electron barrier": {"bar": "missed, with an error in a change of substrate of 0.63 eV, against a bar of 0.40 and 1.31 for predicting no change", "least_change_taken_as_resolved": "0.65 eV"}, "hole barrier": {"bar": "missed, with an error in a change of substrate of 0.80 eV, against a bar of 0.40 and 1.71 for predicting no change", "least_change_taken_as_resolved": "0.8 eV"}}, "failed": {"a barrier's change between two metals on one substrate": "an error of 0.44 eV, against a bar of 0.40 and 0.38 for predicting no change", "work of separation": "an error in a change of 1.04 J/m², against a bar of 0.45 and 0.54 for predicting no change"}}, "known_limit": "Against measurements of liquid metals on crystals with a gap, this method's works of separation did worse than predicting no change. They are those of ideal, clean faces, and can be many times the measured ones, above all on diamond, SiC and nitrides. Our DFT code often warns that a k-mesh, which is shifted off Γ, lacks the crystal's symmetry. For 107 bulk crystals with that warning, the HSE06 gaps were within 0.1 eV of VASP's. Its effect on the slabs is untested.", "warnings": ["Nothing tests how far the two crystals would react in time, or whether this interface could be grown. Other faces, endings or oxygen contents can give very different values."], "substrate": {"formula": "K2HgO2", "space_group": "I4/mmm", "lattice_lengths_A": [3.856, 3.856, 13.988], "face": "(001)", "cells_in_the_ending": 1, "outer_planes_before_relaxing": "K, O at 0.4 Å, Hg at 2.4 Å", "on_the_relaxed_bare_face": "each element's outermost atom lies at a depth of 0.0 Å for K, 0.4 Å for O and 2.4 Å for Hg", "hse06_gap_eV": 3.29, "r2scan_rvv10_gap_without_spin_orbit_coupling_eV": 2.36, "spin_orbit_coupling_included": true, "bare_ionisation_energy_eV": 3.85, "bare_electron_affinity_eV": 0.56}, "film": {"formula": "WSi2", "space_group": "I4/mmm", "lattice_lengths_A": [3.204, 3.204, 7.795], "face": "(110)", "cells_in_the_ending": 1, "outer_planes_before_relaxing": "WSi₂, WSi₂ at 2.3 Å", "on_the_relaxed_bare_face": "each element's outermost atom lies at a depth of 0.0 Å for Si and 0.1 Å for W", "note": "The lattice lengths are the unstrained crystal's, and the bare levels the strained film's.", "bare_work_function_eV": 4.3}, "fit": "5 cells of WSi₂(110) on 6 of K₂HgO₂(001), with [001] along [010], in 89.2 Å² and 180 atoms; the film is strained by +2.1% and −1.1% in the plane and +0.3% along its normal", "values": {"electron_barrier_eV": 2.32, "hole_barrier_eV": 0.96, "work_of_separation_J_per_m2": 0.34, "shortest_distance_across_A": 3.33, "interface_dipole_eV": 1.41}, "standard_errors": {}, "definitions": {"electron_barrier_eV": "The substrate's conduction edge less the Fermi level.", "hole_barrier_eV": "The Fermi level less the substrate's valence edge.", "work_of_separation_J_per_m2": "The energy to part the interface into two relaxed slabs, with the film still strained.", "shortest_distance_across_A": "The shortest distance between an atom of the substrate and one of the film.", "interface_dipole_eV": "How far joining raises the film's levels against the substrate's, from where a common vacuum level puts them."}, "search": ["the learned potential PET-MAD, with D3's dispersion, relaxed 32 placings, and has a work of separation of 0.60 J/m² for this one", "K₂HgO₂ ends, before relaxing and in one cell of its face, in K, O at 0.4 Å, Hg at 2.4 Å", "WSi₂ ends, before relaxing and in one cell of its face, in WSi₂, WSi₂ at 2.3 Å"], "other_endings": [], "bonding": "shortest distance across 3.33 Å (Si–K, the film's atom first); contacts within 1.17 times their covalent radii and 0.7 Å of both atoms' shortest: Si–K 11.2 per nm² at 3.33–3.64 Å, W–K 6.7 per nm² at 3.87–3.95 Å", "structure": {"cell_A": [[-7.712, 0.0, 0.0], [-3.856, -11.568, 0.0], [0.0, 0.0, 48.0]], "symbols": "K O Hg O K K O Hg O K K O Hg O K K O Hg O K K O Hg O K K O Hg O K K O Hg O K K O Hg O K K O Hg O K K O Hg O K K O Hg O K K O Hg O K K O Hg O K K O Hg O K K O Hg O K K O Hg O K K O Hg O K K O Hg O K W Si Si W Si Si W Si Si W Si Si W Si Si W Si Si W Si Si W Si Si W Si Si W Si Si W Si Si W Si Si W Si Si W Si Si W Si Si W Si Si W Si Si W Si Si W Si Si W Si Si W Si Si W Si Si W Si Si W Si Si W Si Si W Si Si W Si Si W Si Si W Si Si W Si Si", "substrate_atoms": 90, "positions_from_the_learned_potential_A": [[-5.78, -5.78, 7.37], [-3.85, -3.85, 7.79], [-7.71, -7.71, 9.77], [-7.72, -7.71, 11.74], [-5.78, -5.78, 12.12], [-7.71, -7.71, 14.36], [-5.78, -5.78, 14.75], [-5.78, -5.78, 16.74], [-5.78, -5.78, 18.73], [-7.71, -7.71, 19.12], [-5.78, -5.78, 21.36], [-3.85, -3.86, 21.72], [-7.71, -7.71, 23.72], [-7.72, -7.72, 25.69], [-5.8, -5.8, 26.12], [-5.78, -1.93, 7.37], [-7.7, -11.56, 7.79], [-7.71, -3.85, 9.77], [-7.72, -3.86, 11.74], [-5.78, -1.93, 12.12], [-7.71, -3.86, 14.36], [-5.78, -1.93, 14.75], [-5.78, -1.93, 16.74], [-5.78, -1.93, 18.73], [-7.71, -3.86, 19.12], [-5.78, -1.93, 21.36], [-7.71, -11.57, 21.74], [-7.72, -3.84, 23.7], [-7.72, -3.85, 25.66], [-5.79, -1.92, 26.11], [-9.63, -5.78, 7.37], [-7.7, -3.85, 7.79], [-3.85, -7.71, 9.77], [-3.86, -7.71, 11.74], [-9.64, -5.78, 12.12], [-3.86, -7.71, 14.36], [-1.93, -5.78, 14.75], [-1.93, -5.78, 16.74], [-9.64, -5.78, 18.73], [-3.86, -7.71, 19.12], [-1.93, -5.78, 21.36], [-7.71, -3.85, 21.72], [-3.86, -7.73, 23.68], [-3.87, -7.74, 25.64], [-9.65, -5.81, 26.12], [-1.92, -1.93, 7.37], [-11.56, -11.56, 7.79], [-3.85, -3.85, 9.77], [-3.86, -3.86, 11.74], [-1.93, -1.93, 12.12], [-3.86, -3.86, 14.36], [-1.93, -1.93, 14.75], [-1.93, -1.93, 16.74], [-1.93, -1.93, 18.73], [-3.86, -3.86, 19.12], [-1.93, -1.93, 21.36], [-11.57, -11.56, 21.7], [-3.86, -3.88, 23.7], [-3.87, -3.88, 25.66], [-1.94, -1.93, 26.12], [-5.78, -9.64, 7.37], [-3.85, -7.71, 7.79], [-7.71, -11.57, 9.77], [-3.86, -0.0, 11.74], [-5.78, -9.64, 12.12], [-3.86, 0.0, 14.36], [-5.78, -9.64, 14.75], [-5.78, -9.64, 16.74], [-5.78, -9.64, 18.73], [-3.86, 0.0, 19.12], [-5.78, -9.64, 21.36], [-3.85, -7.71, 21.7], [-3.86, -0.01, 23.72], [-3.87, -0.01, 25.69], [-5.8, -9.65, 26.15], [-9.63, -9.64, 7.37], [-7.7, -7.71, 7.79], [-11.56, -11.57, 9.77], [-0.01, -0.0, 11.74], [-9.64, -9.64, 12.12], [0.0, 0.0, 14.36], [-9.64, -9.64, 14.75], [-9.64, -9.64, 16.74], [-9.64, -9.64, 18.73], [0.0, 0.0, 19.12], [-9.64, -9.64, 21.36], [-7.71, -7.71, 21.75], [-3.86, -11.56, 23.68], [-3.87, -11.56, 25.64], [-9.65, -9.65, 26.14], [-7.71, -5.03, 40.48], [-2.62, -5.03, 40.62], [-5.1, -5.03, 40.63], [-3.86, -5.03, 38.28], [-6.43, -5.03, 38.35], [-9.0, -5.03, 38.35], [-7.71, -5.03, 36.07], [-2.58, -5.03, 36.07], [-5.13, -5.03, 36.07], [-3.86, -5.03, 33.83], [-6.43, -5.03, 33.82], [-9.0, -5.03, 33.82], [-7.72, -5.03, 31.61], [-2.58, -5.03, 31.55], [-5.14, -5.03, 31.55], [-7.71, -7.33, 29.4], [-6.47, -5.02, 29.3], [-8.96, -5.02, 29.29], [-3.86, -2.72, 40.48], [-6.47, -2.72, 40.62], [-1.25, -2.71, 40.63], [-7.71, -2.72, 38.28], [-2.57, -2.72, 38.35], [-5.14, -2.72, 38.35], [-3.86, -2.72, 36.07], [-6.44, -2.72, 36.07], [-1.28, -2.72, 36.07], [-7.72, -2.72, 33.83], [-2.58, -2.72, 33.82], [-5.14, -2.72, 33.82], [-3.86, -2.71, 31.61], [-6.43, -2.71, 31.55], [-1.29, -2.71, 31.55], [-3.86, -5.04, 29.43], [-2.61, -2.72, 29.3], [-5.11, -2.72, 29.29], [-7.71, -0.4, 40.48], [-2.62, -0.4, 40.62], [-5.1, -0.4, 40.63], [-3.86, -0.4, 38.28], [-6.43, -0.4, 38.35], [-1.29, -0.4, 38.35], [-7.71, -0.4, 36.07], [-2.58, -0.4, 36.07], [-5.13, -0.4, 36.07], [-3.86, -0.4, 33.82], [-6.43, -0.4, 33.82], [-1.28, -0.4, 33.82], [-7.72, -0.4, 31.61], [-2.58, -0.4, 31.54], [-5.14, -0.4, 31.54], [-7.71, -2.7, 29.42], [-6.48, -0.39, 29.26], [-1.24, -0.39, 29.25], [-7.71, -9.66, 40.48], [-10.33, -9.66, 40.62], [-5.1, -9.66, 40.63], [-3.86, -9.66, 38.28], [-6.43, -9.66, 38.35], [-9.0, -9.66, 38.35], [-7.71, -9.66, 36.07], [-10.29, -9.66, 36.07], [-5.13, -9.66, 36.07], [-3.86, -9.66, 33.83], [-6.43, -9.66, 33.83], [-9.0, -9.66, 33.82], [-7.72, -9.65, 31.61], [-10.29, -9.65, 31.56], [-5.14, -9.65, 31.56], [-3.86, -0.4, 29.41], [-6.46, -9.65, 29.32], [-8.97, -9.65, 29.31], [-3.86, -7.34, 40.48], [-6.47, -7.34, 40.62], [-8.96, -7.34, 40.63], [-7.71, -7.34, 38.28], [-2.57, -7.34, 38.35], [-5.14, -7.34, 38.35], [-3.86, -7.35, 36.07], [-6.44, -7.35, 36.07], [-8.99, -7.35, 36.07], [-7.72, -7.34, 33.82], [-2.58, -7.34, 33.82], [-5.14, -7.34, 33.82], [-3.86, -7.34, 31.61], [-6.43, -7.34, 31.54], [-9.0, -7.34, 31.54], [-3.86, -9.65, 29.43], [-2.62, -7.35, 29.26], [-5.1, -7.34, 29.25]], "relaxed_positions_A": [[-5.78, -5.78, 7.37], [-3.85, -3.85, 7.79], [-7.71, -7.71, 9.77], [-7.72, -7.71, 11.74], [-5.78, -5.78, 12.12], [-7.71, -7.71, 14.36], [-5.78, -5.78, 14.75], [-5.78, -5.78, 16.74], [-5.78, -5.78, 18.73], [-7.71, -7.71, 19.12], [-5.78, -5.78, 21.36], [-3.86, -3.86, 21.75], [-7.72, -7.7, 23.76], [-7.72, -7.72, 25.73], [-5.79, -5.79, 26.04], [-5.78, -1.93, 7.37], [-7.7, -11.56, 7.79], [-7.71, -3.85, 9.77], [-7.72, -3.86, 11.74], [-5.78, -1.93, 12.12], [-7.71, -3.86, 14.36], [-5.78, -1.93, 14.75], [-5.78, -1.93, 16.74], [-5.78, -1.93, 18.73], [-7.71, -3.86, 19.12], [-5.78, -1.93, 21.36], [-7.71, -11.57, 21.79], [-7.72, -3.83, 23.72], [-7.72, -3.86, 25.69], [-5.79, -1.93, 26.04], [-9.63, -5.78, 7.37], [-7.7, -3.85, 7.79], [-3.85, -7.71, 9.77], [-3.86, -7.71, 11.74], [-9.64, -5.78, 12.12], [-3.86, -7.71, 14.36], [-1.93, -5.78, 14.75], [-1.93, -5.78, 16.74], [-9.64, -5.78, 18.73], [-3.86, -7.71, 19.12], [-1.93, -5.78, 21.36], [-7.71, -3.85, 21.75], [-3.86, -7.73, 23.7], [-3.86, -7.72, 25.66], [-9.65, -5.79, 26.04], [-1.92, -1.93, 7.37], [-11.56, -11.56, 7.79], [-3.85, -3.85, 9.77], [-3.86, -3.86, 11.74], [-1.93, -1.93, 12.12], [-3.86, -3.86, 14.36], [-1.93, -1.93, 14.75], [-1.93, -1.93, 16.74], [-1.93, -1.93, 18.73], [-3.86, -3.86, 19.12], [-1.93, -1.93, 21.36], [-11.57, -11.56, 21.73], [-3.86, -3.88, 23.72], [-3.86, -3.87, 25.69], [-1.94, -1.93, 26.04], [-5.78, -9.64, 7.37], [-3.85, -7.71, 7.79], [-7.71, -11.57, 9.77], [-3.86, -0.0, 11.74], [-5.78, -9.64, 12.12], [-3.86, 0.0, 14.36], [-5.78, -9.64, 14.75], [-5.78, -9.64, 16.74], [-5.78, -9.64, 18.73], [-3.86, 0.0, 19.12], [-5.78, -9.64, 21.36], [-3.86, -7.71, 21.73], [-3.86, -0.02, 23.76], [-3.86, -0.01, 25.73], [-5.8, -9.65, 26.04], [-9.63, -9.64, 7.37], [-7.7, -7.71, 7.79], [-11.56, -11.57, 9.77], [-0.01, -0.0, 11.74], [-9.64, -9.64, 12.12], [0.0, 0.0, 14.36], [-9.64, -9.64, 14.75], [-9.64, -9.64, 16.74], [-9.64, -9.64, 18.73], [0.0, 0.0, 19.12], [-9.64, -9.64, 21.36], [-7.71, -7.71, 21.79], [-3.86, -11.56, 23.7], [-3.86, -11.57, 25.66], [-9.64, -9.64, 26.04], [-7.71, -5.03, 40.49], [-2.62, -5.03, 40.64], [-5.11, -5.02, 40.65], [-3.86, -5.03, 38.29], [-6.43, -5.03, 38.37], [-9.0, -5.03, 38.37], [-7.71, -5.03, 36.09], [-2.58, -5.03, 36.09], [-5.13, -5.03, 36.09], [-3.86, -5.03, 33.82], [-6.43, -5.03, 33.82], [-9.0, -5.03, 33.82], [-7.71, -5.03, 31.58], [-2.58, -5.03, 31.54], [-5.13, -5.03, 31.54], [-7.71, -7.34, 29.36], [-6.47, -5.04, 29.28], [-8.96, -5.0, 29.28], [-3.86, -2.71, 40.49], [-6.47, -2.71, 40.64], [-1.25, -2.71, 40.65], [-7.72, -2.71, 38.29], [-2.58, -2.71, 38.37], [-5.14, -2.71, 38.37], [-3.86, -2.71, 36.09], [-6.44, -2.71, 36.09], [-1.28, -2.71, 36.09], [-7.71, -2.71, 33.82], [-2.58, -2.71, 33.82], [-5.14, -2.71, 33.82], [-3.86, -2.71, 31.58], [-6.44, -2.71, 31.54], [-1.28, -2.71, 31.54], [-3.86, -5.03, 29.39], [-2.61, -2.74, 29.28], [-5.1, -2.7, 29.28], [-7.71, -0.4, 40.49], [-2.62, -0.4, 40.64], [-5.11, -0.4, 40.65], [-3.86, -0.4, 38.29], [-6.43, -0.4, 38.37], [-1.29, -0.4, 38.37], [-7.71, -0.4, 36.09], [-2.58, -0.4, 36.09], [-5.13, -0.4, 36.09], [-3.86, -0.4, 33.82], [-6.43, -0.4, 33.82], [-1.29, -0.4, 33.82], [-7.71, -0.4, 31.57], [-2.58, -0.4, 31.52], [-5.13, -0.4, 31.52], [-7.71, -2.71, 29.39], [-6.48, -0.41, 29.24], [-1.24, -0.37, 29.24], [-7.71, -9.65, 40.49], [-10.33, -9.65, 40.64], [-5.11, -9.65, 40.65], [-3.86, -9.65, 38.29], [-6.43, -9.65, 38.37], [-9.0, -9.65, 38.37], [-7.71, -9.65, 36.09], [-10.29, -9.65, 36.09], [-5.13, -9.65, 36.09], [-3.86, -9.65, 33.82], [-6.43, -9.65, 33.82], [-9.0, -9.65, 33.82], [-7.71, -9.65, 31.59], [-10.29, -9.65, 31.54], [-5.13, -9.65, 31.54], [-3.86, -0.4, 29.37], [-6.47, -9.67, 29.3], [-8.96, -9.64, 29.3], [-3.86, -7.34, 40.49], [-6.47, -7.34, 40.64], [-8.96, -7.34, 40.65], [-7.72, -7.34, 38.29], [-2.58, -7.34, 38.37], [-5.14, -7.34, 38.37], [-3.86, -7.34, 36.09], [-6.44, -7.34, 36.09], [-8.99, -7.34, 36.09], [-7.71, -7.34, 33.82], [-2.58, -7.34, 33.82], [-5.14, -7.34, 33.82], [-3.86, -7.34, 31.57], [-6.44, -7.34, 31.52], [-8.99, -7.34, 31.52], [-3.86, -9.65, 29.4], [-2.62, -7.37, 29.24], [-5.1, -7.33, 29.24]], "largest_force_eV_per_A": 0.014}, "run_times": ["structure search with the learned potential PET-MAD and D3 (180 atoms): 248 s on 16 vCPUs (AMD EPYC).", "r²SCAN+rVV10 potentials and edges of a bulk crystal in our DFT code (5 atoms): 7 s on 16 vCPUs (AMD EPYC).", "HSE06 band edges of a bulk crystal in our DFT code (5 atoms): 10 s on 16 vCPUs (AMD EPYC).", "r²SCAN+rVV10 relaxation of a slab in our DFT code, 3 runs (90 to 180 atoms): 126 to 551 s each on 16 vCPUs (Intel Xeon).", "r²SCAN+rVV10 single point of a slab in our DFT code (180 atoms): 365 s on 60 vCPUs (Intel Xeon).", "r²SCAN+rVV10 single point of a slab in our DFT code, 2 runs (90 atoms): 169 to 196 s each on 16 vCPUs (Intel Xeon)."]}